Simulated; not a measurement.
{"series": "Fe clusters on Ir(111)", "what_changes": "the number of atoms", "about": "These values are gathered from the members' own records, and the series may have further members that aren't given here. A pair of members is compared in the methods that have both. The methods disagree on it if two put it in opposite orders, each by more than any stated margin, and it's otherwise too close to tell if one is within that margin. Signs are counted likewise. A percentage is null where the mean size is within the margin. Agreement between methods doesn't show that they're right.", "quantities": [{"quantity": "binding of the last atom, against a lone adatom, in eV", "methods_and_checks": ["Slab DFT in our DFT code, on the lowest flat and heaped clusters that a search with learned potentials and DFT found. Each semilocal method relaxed those, and any hybrid's or VASP's values are single points. A positive binding is a gain. One that breaks or much stretches a bond of the slab counts as reacted, and is used only where no other was found, or where most clusters react. A cluster is heaped if an atom sits on top of others, or stands over 1.2 Å above one and clearly further from the slab, so an upright one counts. Any other is called flat, and can be tilted, puckered or even three-dimensional. Either may be a saddle. This method missed our own marks against measurements. In r²SCAN+rVV10, dimers' binding on metals had a median error of 47% (0.09 eV; always guessing the measured median gives 34%), too strong in 6 of 14, with the right sign in 10 of 11 changes over 0.1 eV. Lone atoms' binding, nearly all on metals, had a median error of 26% (0.53 eV; always guessing the measured median gives 15%), too strong in 21 of 26, with the right sign in 48 of 62 changes over 0.1 eV. Whether the flat cluster of six is the lower gave the observed wetting in 50 of 59 pairs, and wrongly said 'wets' in 9 and 'does not wet' in 0, while guessing that metals alone are wetted gets 50. No nitride, silica or passivated face was among these. The search can miss a form's lowest cluster, and the slab, its mesh or a sheet's cell can be too small. A search of twice the effort from another seed, on 25 random pairs whose surface mostly stays intact, ended over 0.1 eV lower for 8 of 129 structures and as much higher for 1 (by at most 1.2 eV, or 11% of that one's binding against free atoms). It found 6 forms that the first hadn't, and missed 3. With a denser mesh (and a metal one layer thicker) or a wider sheet, the binding per atom of 12 clusters of four against free atoms moved by at most 0.09 eV (2%). Heaped less flat moved by at most 0.11 eV (10% of its mean size), but for one case whose new search missed the lowest heap, by 2.0 eV."], "members": [{"member": "2 atoms", "r²SCAN+rVV10": 0.01, "RPBE": 0.01}, {"member": "3 atoms", "r²SCAN+rVV10": 0.2, "RPBE": 0.18}, {"member": "4 atoms", "r²SCAN+rVV10": 0.21, "RPBE": 0.26}, {"member": "5 atoms", "r²SCAN+rVV10": 0.22, "RPBE": 0.29}, {"member": "6 atoms", "note": "Its own record lists doubts.", "r²SCAN+rVV10": 0.2, "RPBE": 0.31}], "agreement": {"margin": 0.05, "RPBE against r²SCAN+rVV10": {"on_each_member's_sign": {"agree": 4, "disagree": 0, "too_close_to_tell": 1}, "on_each_pair's_order": {"agree": 4, "disagree": 0, "too_close_to_tell": 6}, "mean_difference": 0.042, "mean_absolute_difference_as_percent_of_the_mean_size": 29.8, "mean_absolute_difference_in_changes_between_members_as_percent_of_their_mean_size": 76.7}}}, {"quantity": "energy per atom over the bulk metal, in eV", "methods_and_checks": ["Slab DFT in our DFT code, on the lowest flat and heaped clusters that a search with learned potentials and DFT found. Each semilocal method relaxed those, and any hybrid's or VASP's values are single points. A positive binding is a gain. One that breaks or much stretches a bond of the slab counts as reacted, and is used only where no other was found, or where most clusters react. A cluster is heaped if an atom sits on top of others, or stands over 1.2 Å above one and clearly further from the slab, so an upright one counts. Any other is called flat, and can be tilted, puckered or even three-dimensional. Either may be a saddle. This method missed our own marks against measurements. In r²SCAN+rVV10, dimers' binding on metals had a median error of 47% (0.09 eV; always guessing the measured median gives 34%), too strong in 6 of 14, with the right sign in 10 of 11 changes over 0.1 eV. Lone atoms' binding, nearly all on metals, had a median error of 26% (0.53 eV; always guessing the measured median gives 15%), too strong in 21 of 26, with the right sign in 48 of 62 changes over 0.1 eV. Whether the flat cluster of six is the lower gave the observed wetting in 50 of 59 pairs, and wrongly said 'wets' in 9 and 'does not wet' in 0, while guessing that metals alone are wetted gets 50. No nitride, silica or passivated face was among these. The search can miss a form's lowest cluster, and the slab, its mesh or a sheet's cell can be too small. A search of twice the effort from another seed, on 25 random pairs whose surface mostly stays intact, ended over 0.1 eV lower for 8 of 129 structures and as much higher for 1 (by at most 1.2 eV, or 11% of that one's binding against free atoms). It found 6 forms that the first hadn't, and missed 3. With a denser mesh (and a metal one layer thicker) or a wider sheet, the binding per atom of 12 clusters of four against free atoms moved by at most 0.09 eV (2%). Heaped less flat moved by at most 0.11 eV (10% of its mean size), but for one case whose new search missed the lowest heap, by 2.0 eV."], "members": [{"member": "2 atoms", "r²SCAN+rVV10": 0.37, "RPBE": 0.48}, {"member": "3 atoms", "r²SCAN+rVV10": 0.3, "RPBE": 0.42}, {"member": "4 atoms", "r²SCAN+rVV10": 0.27, "RPBE": 0.37}, {"member": "5 atoms", "r²SCAN+rVV10": 0.24, "RPBE": 0.34}, {"member": "6 atoms", "note": "Its own record lists doubts.", "r²SCAN+rVV10": 0.23, "RPBE": 0.31}], "agreement": {"margin": 0.04, "RPBE against r²SCAN+rVV10": {"on_each_member's_sign": {"agree": 5, "disagree": 0}, "on_each_pair's_order": {"agree": 6, "disagree": 0, "too_close_to_tell": 4}, "mean_difference": 0.102, "mean_absolute_difference_as_percent_of_the_mean_size": 36.2, "mean_absolute_difference_in_changes_between_members_as_percent_of_their_mean_size": 26.5}}}, {"quantity": "heaped less flat, for the whole cluster (positive if flat is lower), in eV", "methods_and_checks": ["Slab DFT in our DFT code, on the lowest flat and heaped clusters that a search with learned potentials and DFT found. Each semilocal method relaxed those, and any hybrid's or VASP's values are single points. A positive binding is a gain. One that breaks or much stretches a bond of the slab counts as reacted, and is used only where no other was found, or where most clusters react. A cluster is heaped if an atom sits on top of others, or stands over 1.2 Å above one and clearly further from the slab, so an upright one counts. Any other is called flat, and can be tilted, puckered or even three-dimensional. Either may be a saddle. This method missed our own marks against measurements. In r²SCAN+rVV10, dimers' binding on metals had a median error of 47% (0.09 eV; always guessing the measured median gives 34%), too strong in 6 of 14, with the right sign in 10 of 11 changes over 0.1 eV. Lone atoms' binding, nearly all on metals, had a median error of 26% (0.53 eV; always guessing the measured median gives 15%), too strong in 21 of 26, with the right sign in 48 of 62 changes over 0.1 eV. Whether the flat cluster of six is the lower gave the observed wetting in 50 of 59 pairs, and wrongly said 'wets' in 9 and 'does not wet' in 0, while guessing that metals alone are wetted gets 50. No nitride, silica or passivated face was among these. The search can miss a form's lowest cluster, and the slab, its mesh or a sheet's cell can be too small. A search of twice the effort from another seed, on 25 random pairs whose surface mostly stays intact, ended over 0.1 eV lower for 8 of 129 structures and as much higher for 1 (by at most 1.2 eV, or 11% of that one's binding against free atoms). It found 6 forms that the first hadn't, and missed 3. With a denser mesh (and a metal one layer thicker) or a wider sheet, the binding per atom of 12 clusters of four against free atoms moved by at most 0.09 eV (2%). Heaped less flat moved by at most 0.11 eV (10% of its mean size), but for one case whose new search missed the lowest heap, by 2.0 eV."], "members": [{"member": "4 atoms", "r²SCAN+rVV10": 1.42, "RPBE": 0.84}, {"member": "5 atoms", "r²SCAN+rVV10": 0.99, "RPBE": 0.76}, {"member": "6 atoms", "note": "Its own record lists doubts.", "r²SCAN+rVV10": 1.03, "RPBE": 0.91}], "agreement": {"margin": 0.05, "RPBE against r²SCAN+rVV10": {"on_each_member's_sign": {"agree": 3, "disagree": 0}, "on_each_pair's_order": {"agree": 1, "disagree": 1, "too_close_to_tell": 1}, "mean_difference": -0.31, "mean_absolute_difference_as_percent_of_the_mean_size": 27.0, "mean_absolute_difference_in_changes_between_members_as_percent_of_their_mean_size": 107.0}}}]}